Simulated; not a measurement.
{"material": "P2₁3 RuGe(100) on Pca2₁ HfO₂(100)", "family": "junctions of semiconductors and insulators", "design": {"substrate": "HfO2 Pca2_1", "film": "RuGe", "fit": 1}, "method": "One abrupt interface between two stoichiometric slabs in vacuum, at 0 K, with the film strained to the substrate. Indices are on the axes of each space group's standard setting. Each crystal was relaxed beforehand in r²SCAN+rVV10 in VASP. The learned potential PET-MAD ranked its faces and endings, and with D3 chose the arrangement, and but for magnetic metals and some other magnets set the film's thinning and inner displacements and each slab's far face, which DFT holds as they are. r²SCAN+rVV10 in our DFT code (PAW, 480 eV, dipole correction) relaxed up to 6 Å on each side of the interface, and the same atoms of each slab alone, for up to three pairs of endings. The values are those of the pair with the highest work of separation less the cost of its two cuts, which is the potential's less what the bare slabs gain in DFT. Band edges are those of the unstrained bulk crystals in HSE06, plus any spin–orbit shift from r²SCAN in VASP, lined up by the atoms' potentials in each slab's middle, and followed to the interface along any field there.", "check_against_measurements": {"summary": "The valence offsets were compared with published measurements on 103 pairs, whatever face was measured, and the conduction offsets on 40, many of them derived from measured gaps. They were 0.91 and 0.93 eV off (root mean square). Half of the valence offsets were within 0.38 eV, but 19 missed by over 1 eV, and the worst by 3.9 eV. Sorted afterwards, those with a face that is said to be made neutral by a partly filled plane, or with a warning of a field, did no better than predicting no change, and those with a gap of over 6 eV were about 1.2 eV off. The work and the dipole are unchecked. About a fifth of the library was added after this comparison: most of its magnets, ordered alloys and semimetals, every crystal of over 24 atoms, and those with Pr, Nd or a noble gas.", "properties": {"valence offset": {"bar": "missed, with a mean error in a change of 0.92 eV, against a bar of 0.35 and 1.76 for predicting no change", "least_change_taken_as_resolved": "0.95 eV"}, "conduction offset": {"bar": "missed, with a mean error in a change of 0.70 eV, against a bar of 0.35 and 1.42 for predicting no change", "least_change_taken_as_resolved": "0.95 eV"}}}, "warnings": ["Nothing tests how far the two crystals would react in time, or whether this interface could be grown. Other faces, endings or oxygen contents can give very different values."], "caution": "Some of these results are doubtful; see the notes after them.", "substrate": {"formula": "HfO2", "space_group": "Pca2_1", "lattice_lengths_A": [5.223, 5.015, 5.037], "face": "(100)", "cells_in_the_ending": 1, "outer_planes_before_relaxing": "O, O at 0.5 Å, Hf at 1.1 Å, Hf at 1.4 Å (the cut goes through a plane of O₂, and leaves it partly filled, with O)", "on_the_relaxed_bare_face": "each element's outermost atom lies at a depth of 0.0 Å for O and 0.9 Å for Hf", "hse06_gap_eV": 6.04, "r2scan_rvv10_gap_without_spin_orbit_coupling_eV": 4.95, "spin_orbit_coupling_included": true, "bare_ionisation_energy_eV": 8.79, "bare_electron_affinity_eV": 2.75}, "film": {"formula": "RuGe", "space_group": "P2_13", "lattice_lengths_A": [4.843, 4.843, 4.843], "face": "(100)", "cells_in_the_ending": 1, "outer_planes_before_relaxing": "RuGe, RuGe at 1.1 Å, RuGe at 2.5 Å", "on_the_relaxed_bare_face": "each element's outermost atom lies at a depth of 0.0 Å for Ge and 0.1 Å for Ru", "note": "The lattice lengths are the unstrained crystal's, and the bare levels the strained film's.", "hse06_gap_eV": 0.55, "r2scan_rvv10_gap_without_spin_orbit_coupling_eV": 0.19, "spin_orbit_coupling_included": true, "bare_ionisation_energy_eV": 4.88, "bare_electron_affinity_eV": 4.33}, "fit": "1 cell of RuGe(100) on 1 of HfO₂(100), with [001] along [010], in 25.3 Å² and 82 atoms; the film is strained by +4.0% and +3.5% in the plane and −3.5% along its normal", "values": {"valence_offset_eV": 3.58, "conduction_offset_eV": -1.91, "work_of_separation_J_per_m2": 1.34, "shortest_distance_across_A": 2.07, "interface_dipole_eV": -0.33, "alignment": "straddling (type I), with the lower conduction edge in RuGe and the higher valence edge in RuGe"}, "standard_errors": {}, "definitions": {"valence_offset_eV": "The film's valence edge less the substrate's.", "conduction_offset_eV": "The film's conduction edge less the substrate's.", "work_of_separation_J_per_m2": "The energy to part the interface into two relaxed slabs, with the film still strained.", "shortest_distance_across_A": "The shortest distance between an atom of the substrate and one of the film.", "interface_dipole_eV": "How far joining raises the film's levels against the substrate's, from where a common vacuum level puts them."}, "search": ["the learned potential PET-MAD, with D3's dispersion, relaxed 32 placings, and has a work of separation of 1.49 J/m² for this one", "HfO₂ ends, before relaxing and in one cell of its face, in O, O at 0.5 Å, Hf at 1.1 Å, Hf at 1.4 Å (the cut goes through a plane of O₂, and leaves it partly filled, with O)", "RuGe ends, before relaxing and in one cell of its face, in RuGe, RuGe at 1.1 Å, RuGe at 2.5 Å", "RuGe is chiral, and the search may have laid it in either hand"], "other_endings": [], "bonding": "shortest distance across 2.07 Å (Ru–O, the film's atom first); contacts within 1.17 times their covalent radii and 0.7 Å of both atoms' shortest: Ru–O 7.9 per nm² at 2.07–2.36 Å, Ge–Hf 4.0 per nm² at 2.92 Å", "structure": {"cell_A": [[5.015, 0.0, 0.0], [0.0, 5.037, 0.0], [0.0, 0.0, 56.0]], "symbols": "O O Hf Hf O O O O Hf Hf O O O O Hf Hf O O O O Hf Hf O O O O Hf Hf O O O O Hf Hf O O O O Hf Hf O O Ru Ge Ge Ru Ru Ge Ge Ru Ru Ge Ge Ru Ru Ge Ge Ru Ru Ge Ge Ru Ru Ge Ge Ru Ru Ge Ge Ru Ru Ge Ge Ru Ru Ge Ge Ru Ru Ge Ge Ru", "substrate_atoms": 42, "positions_from_the_learned_potential_A": [[0.01, 3.82, 7.42], [2.46, 1.13, 7.61], [1.2, 2.53, 8.36], [3.79, 4.99, 8.54], [2.72, 3.43, 9.22], [0.08, 1.29, 9.47], [0.11, 3.79, 10.01], [2.74, 0.84, 10.35], [3.82, 2.52, 10.95], [1.18, 5.01, 11.27], [2.18, 3.27, 11.84], [4.83, 1.26, 12.26], [4.82, 3.77, 12.57], [2.15, 0.69, 13.06], [1.17, 2.52, 13.58], [3.85, 0.0, 13.92], [2.87, 3.21, 14.44], [0.2, 1.26, 14.97], [0.2, 3.78, 15.13], [2.87, 0.69, 15.67], [3.85, 2.52, 16.19], [1.17, 0.0, 16.53], [2.15, 3.21, 17.05], [4.81, 1.26, 17.58], [4.81, 3.78, 17.74], [2.15, 0.69, 18.28], [1.17, 2.52, 18.8], [3.85, 0.0, 19.14], [2.87, 3.21, 19.66], [0.19, 1.26, 20.19], [0.18, 3.79, 20.42], [2.85, 0.72, 20.92], [3.82, 2.51, 21.41], [1.17, 0.0, 21.76], [2.18, 3.27, 22.29], [4.86, 1.3, 22.78], [4.92, 3.86, 23.17], [2.18, 0.78, 23.58], [1.18, 2.49, 24.1], [3.85, 0.07, 24.37], [2.85, 3.34, 24.79], [5.01, 1.43, 25.39], [3.64, 1.09, 48.48], [1.19, 1.79, 48.58], [3.61, 3.64, 47.87], [1.23, 4.53, 47.62], [0.06, 2.16, 46.38], [2.69, 1.0, 46.26], [0.25, 4.42, 45.4], [2.54, 3.31, 45.29], [3.78, 0.8, 44.1], [1.03, 1.93, 43.93], [3.56, 3.56, 43.09], [1.26, 4.66, 42.95], [0.01, 2.13, 41.74], [2.76, 1.0, 41.59], [0.23, 4.4, 40.75], [2.53, 3.3, 40.61], [3.79, 0.8, 39.4], [1.03, 1.93, 39.26], [3.56, 3.56, 38.41], [1.26, 4.66, 38.27], [0.01, 2.13, 37.06], [2.76, 1.0, 36.92], [0.23, 4.4, 36.07], [2.53, 3.3, 35.94], [3.79, 0.8, 34.72], [1.03, 1.93, 34.58], [3.56, 3.56, 33.74], [1.26, 4.66, 33.6], [0.01, 2.13, 32.39], [2.76, 1.0, 32.24], [0.25, 4.42, 31.4], [2.53, 3.29, 31.25], [3.78, 0.78, 30.04], [1.01, 1.91, 29.91], [3.59, 3.48, 29.07], [1.24, 4.65, 29.02], [0.03, 1.92, 27.64], [2.66, 1.07, 27.48], [0.18, 4.28, 26.88], [2.66, 3.67, 26.79]], "relaxed_positions_A": [[0.01, 3.82, 7.42], [2.46, 1.13, 7.61], [1.2, 2.53, 8.36], [3.79, 4.99, 8.54], [2.72, 3.43, 9.22], [0.08, 1.29, 9.47], [0.11, 3.79, 10.01], [2.74, 0.84, 10.35], [3.82, 2.52, 10.95], [1.18, 5.01, 11.27], [2.18, 3.27, 11.84], [4.83, 1.26, 12.26], [4.82, 3.77, 12.57], [2.15, 0.69, 13.06], [1.17, 2.52, 13.58], [3.85, 0.0, 13.92], [2.87, 3.21, 14.44], [0.2, 1.26, 14.97], [0.2, 3.78, 15.13], [2.87, 0.69, 15.67], [3.85, 2.52, 16.19], [1.17, 0.0, 16.53], [2.15, 3.21, 17.05], [4.81, 1.26, 17.58], [4.81, 3.78, 17.74], [2.15, 0.69, 18.28], [1.17, 2.52, 18.8], [3.85, 0.0, 19.14], [2.87, 3.21, 19.66], [0.2, 1.26, 20.17], [0.18, 3.79, 20.4], [2.87, 0.7, 20.91], [3.84, 2.52, 21.43], [1.18, -0.01, 21.76], [2.16, 3.23, 22.25], [4.85, 1.28, 22.76], [4.9, 3.82, 23.12], [2.16, 0.74, 23.57], [1.17, 2.46, 24.11], [3.83, 0.03, 24.35], [2.88, 3.27, 24.73], [5.0, 1.39, 25.37], [3.64, 1.06, 48.44], [1.19, 1.76, 48.54], [3.61, 3.61, 47.84], [1.23, 4.5, 47.59], [0.06, 2.13, 46.35], [2.69, 0.98, 46.22], [0.25, 4.39, 45.37], [2.54, 3.29, 45.25], [3.78, 0.78, 44.06], [1.03, 1.9, 43.9], [3.57, 3.54, 43.06], [1.26, 4.63, 42.91], [0.01, 2.1, 41.7], [2.77, 0.97, 41.56], [0.23, 4.38, 40.71], [2.53, 3.28, 40.58], [3.79, 0.78, 39.37], [1.03, 1.9, 39.22], [3.57, 3.54, 38.38], [1.26, 4.63, 38.24], [0.01, 2.1, 37.03], [2.77, 0.97, 36.89], [0.23, 4.38, 36.04], [2.53, 3.28, 35.9], [3.79, 0.78, 34.69], [1.03, 1.9, 34.55], [3.57, 3.54, 33.7], [1.26, 4.63, 33.56], [0.01, 2.1, 32.35], [2.77, 0.97, 32.21], [0.25, 4.37, 31.36], [2.53, 3.26, 31.22], [3.76, 0.75, 30.03], [1.02, 1.86, 29.88], [3.59, 3.52, 29.03], [1.23, 4.61, 28.97], [0.02, 1.96, 27.66], [2.67, 1.05, 27.45], [0.22, 4.24, 26.77], [2.68, 3.66, 26.75]], "largest_force_eV_per_A": 0.019}, "notes_on_the_results": {"warnings": ["HfO₂'s bare levels, and so the dipole, are those of its partly filled plane, and may be far from a real surface's. So may the line-up, where the crystals hardly bond.", "Alone, the slab of RuGe has states deep in its gap, as a face that isn't fully reconstructed does. Its bare levels, the dipole and the work may therefore be far from a real surface's, and so may the line-up where the crystals hardly bond.", "The joined cell has next to no gap in r²SCAN, so the offsets depend on how the states there are filled."]}, "run_times": ["structure search with the learned potential PET-MAD and D3 (82 atoms): 238 s on 16 vCPUs (AMD EPYC).", "r²SCAN+rVV10 potentials and edges of a bulk crystal in our DFT code, 2 runs (8 to 12 atoms): 8 to 10 s each on 16 vCPUs (AMD EPYC, Intel Xeon).", "HSE06 band edges of a bulk crystal in our DFT code, 2 runs (8 to 12 atoms): 11 to 30 s each on 16 vCPUs (AMD EPYC, Intel Xeon).", "r²SCAN+rVV10 relaxation of a slab in our DFT code, 3 runs (40 to 82 atoms): 32 to 413 s each on 16 vCPUs (AMD EPYC, Intel Xeon).", "r²SCAN+rVV10 single point of a slab in our DFT code, 3 runs (40 to 82 atoms): 14 to 169 s each on 16 vCPUs (AMD EPYC, Intel Xeon)."]}